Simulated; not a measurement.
{"formula": "Y5Si4", "space_group": "P4_12_12", "property": "orbital make-up of the electronic states", "method": {"name": "r²SCAN, with Löwdin's projections of the states", "program": "our DFT code", "known_error": "In our tests on 61 crystals, our DFT code and VASP agreed within 0.05 eV on a centre and 1 point on a share nine times in ten, but another choice of orbitals often changes a share by 10 to 60% of itself, and typically moves a centre by 0.1 eV, or by 0.3 for an early metal's d and 0.7 for a metal's p."}, "notes": ["Our DFT code projects the states on free atoms' orbitals, made orthogonal by Löwdin's method, and our own script averages over energy, so counts and shares are approximate.", "A shell's centre is the mean energy of the middle 80% of its filled states, over all its element's atoms, and its marks are the means around their 10% and 90% points. Its count includes its share of the bonds, so a formally empty shell has one too.", "Energies are from the Fermi level, and states are counted down to −17 eV. A shell may have gaps between its marks, so its centre is a mean and needn't be a level. Weight in a distant band can pull a mark far out, and the centre too.", "Densities of states are of both spins, and are converged to about 5%, except beside narrow peaks and in dips. Those at the Fermi level are averaged over about 0.1 eV, so beside a steep edge they take in its tail.", "The rest of the states lies in shells that aren't named, such as most elements' outer s, or in no orbital, as between the atoms. Most metals' empty p shells aren't projected on, so their neighbours' counts and shares take in part of that weight.", "The d shell of Y is wide enough to take in part of the neighbours' states, so its weight in the filled states and at the Fermi level can be too high."], "caution": "The crystal's structure or ground state is in some doubt; see the notes after the results.", "structure": {"cell": {"a": 7.682, "c": 14.254}, "sites": [["Y", "4a", 0.1849, 0.1849, 0], ["Y", "8b", 0.0093, 0.6323, 0.7052], ["Y", "8b", 0.0132, 0.1352, 0.6232], ["Si", "8b", 0.0655, 0.2917, 0.8105], ["Si", "8b", 0.1615, 0.8004, 0.9407]], "relaxed_in": "r²SCAN", "starting_structure": "a guess, made by putting other elements into another crystal's structure, and relaxing or resizing it with learned potentials"}, "values": {"filled_shells": {"Y 4d": {"electrons_per_atom": 2.1, "centre_eV": -2.13, "lower_mark_eV": -6.4, "upper_mark_eV": -0.2}, "Si 3p": {"electrons_per_atom": 3.1, "centre_eV": -2.49, "lower_mark_eV": -4.7, "upper_mark_eV": -1.2}}, "states_at_the_fermi_level_per_eV_per_atom": 0.79, "mean_states_per_eV_per_atom_in_ranges_from_the_fermi_level": {"−1.5 to 0 eV": 0.5, "−0.3 to 0 eV": 0.7, "0 to 0.3 eV": 0.75, "0 to 1.5 eV": 0.56}, "shares_at_the_fermi_level_percent": {"Y 4d": 79, "Si 3p": 13, "the rest": 9}, "states_at_the_fermi_level_per_eV_per_atom_of_its_element": {"Y 4d": 1.12, "Si 3p": 0.22}}, "ground_state": {"method": "r²SCAN", "program": "our DFT code", "energy_above_hull_meV_per_atom": 11, "magnetic_order": "ferromagnetic", "kind_of_order_is_decided_in_this_method": false}, "notes_on_the_results": {"notes": ["Within 1.5 eV of the Fermi level the density of states, per eV and atom and averaged over about 0.1 eV, is highest (1.25) at the lower end of that range. Within 1.5 eV of the Fermi level it is lowest (0.015) at −0.75 eV.", "The remaining notes are on the crystal's structure and ground state.", "The magnetic order is undecided, since the lowest states are too close to rank with confidence. DFT often gives a metal weak moments that the real one lacks, so this one's may not be real."]}, "run_times": {"this_property": ["Our DFT code, r²SCAN single point with density of states, 2 runs (36 atoms, 405-point k-mesh for the density of states, spin-polarised): 7.6 min (75 k-points) and 10 min (196 k-points) on 16 vCPUs (AMD EPYC)."]}}